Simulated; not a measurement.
{"formula": "BaAu2SnSe4", "space_group": "C222_1", "property": "orbital make-up of the electronic states", "method": {"name": "r²SCAN+rVV10, with Löwdin's projections of the states", "program": "our DFT code", "known_error": "In our tests on 61 crystals, our DFT code and VASP agreed within 0.05 eV on a centre and 1 point on a share nine times in ten, but another choice of orbitals often changes a share by 10 to 60% of itself, and typically moves a centre by 0.1 eV, or by 0.3 for an early metal's d and 0.7 for a metal's p."}, "notes": ["Our DFT code projects the states on free atoms' orbitals, made orthogonal by Löwdin's method, and our own script averages over energy, so counts and shares are approximate.", "A shell's centre is the mean energy of the middle 80% of its filled states, over all its element's atoms, and its marks are the means around their 10% and 90% points. Its count includes its share of the bonds, so a formally empty shell has one too.", "Energies are from the valence-band top, and states are counted down to −12 eV, or −17 for Ba 5p, Sn 5s, Sn 5p and Se 4p. A shell may have gaps between its marks, so its centre is a mean and needn't be a level. Weight in a distant band can pull a mark far out, and the centre too.", "The shares of the highest filled and the lowest empty state are means over any states that are degenerate with them. Those within 0.3 eV can differ, since a flatter band nearby can outweigh that state.", "The rest of the states lies in shells that aren't named, such as most elements' outer s, or in no orbital, as between the atoms. Most metals' empty p shells aren't projected on, so their neighbours' counts and shares take in part of that weight.", "The empty d shell of Ba is projected on for the shares, and not for the counts.", "The d shell of Ba is wide enough to take in part of the neighbours' states, so its weight in the filled states can be too high.", "These states are calculated without spin–orbit coupling, which would split Au 5d, Ba 5p, Se 4p and Sn 5p."], "caution": "The crystal's structure or ground state is in some doubt; see the notes after the results.", "structure": {"cell": {"a": 6.977, "b": 11.392, "c": 11.334}, "sites": [["Ba", "4b", 0, 0.2214, 0.25], ["Au", "8c", 0.012, 0.0907, 0.5936], ["Sn", "4a", 0.4893, 0, 0], ["Se", "8c", 0.2081, 0.3185, 0.9999], ["Se", "8c", 0.2221, 0.4871, 0.3144]], "relaxed_in": "r²SCAN+rVV10", "starting_structure": "a guess, made by putting other elements into another crystal's structure, and relaxing or resizing it with learned potentials"}, "values": {"filled_shells": {"Ba 5p": {"electrons_per_atom": 6.0, "centre_eV": -13.21, "lower_mark_eV": -13.9, "upper_mark_eV": -12.7}, "Au 5d": {"electrons_per_atom": 9.6, "centre_eV": -3.46, "lower_mark_eV": -5.0, "upper_mark_eV": -1.7}, "Sn 5s": {"electrons_per_atom": 1.3, "centre_eV": -8.3, "lower_mark_eV": -14.0, "upper_mark_eV": -4.6}, "Sn 5p": {"electrons_per_atom": 2.0, "centre_eV": null, "lower_mark_eV": null, "upper_mark_eV": -2.0}, "Se 4p": {"electrons_per_atom": 4.7, "centre_eV": -2.97, "lower_mark_eV": -5.8, "upper_mark_eV": -1.2}}, "shares_within_0.3_eV_of_the_valence_band_top_percent": {"Se 4p": 38, "Au 5d": 31, "Sn 5p": 2, "Sn 5s": 1, "Ba 5d": 1, "the rest": 28}, "shares_within_0.3_eV_of_the_conduction_band_bottom_percent": {"Se 4p": 45, "Sn 5s": 25, "Ba 5d": 8, "Au 5d": 5, "Sn 5p": 2, "the rest": 14}, "shares_of_the_highest_filled_state_percent": {"Se 4p": 38, "Au 5d": 31, "Sn 5p": 1, "the rest": 30}, "shares_of_the_lowest_empty_state_percent": {"Se 4p": 31, "Ba 5d": 17, "Sn 5s": 14, "Au 5d": 6, "the rest": 32}}, "ground_state": {"method": "r²SCAN+rVV10", "program": "our DFT code", "energy_above_hull_meV_per_atom": 0, "magnetic_order": "none"}, "notes_on_the_results": {"notes": ["Part of Sn 5p lies far down, among the s bands, which pull its lower mark down to −13.5 eV, and can pull its centre too, which comes out at −5.63 eV, so neither is given as a value.", "The highest energy at which Ba 5p holds most of the states is −12.56 eV, and the next band begins 4.65 eV above that.", "The remaining notes are on the crystal's structure and ground state.", "Learned potentials relaxed some other structures of this formula and put them higher, and DFT didn't calculate them, so one may still be lower.", "At its size, the gap in r²SCAN+rVV10 is typically 20 to 40% too narrow, by our tests, and can be under half the real one."]}, "run_times": {"this_property": ["Our DFT code, r²SCAN+rVV10 single point with density of states, 2 runs (16 atoms, 75 k-points, 500-point k-mesh for the density of states): 82 s to 2.4 min each on 16 vCPUs (AMD EPYC).", "Of these, the runs added for the analysis of the shells (methods run: r²SCAN+rVV10) used 38 vCPU-minutes.", "Of these, the runs added for the analysis of the band edges (methods run: r²SCAN+rVV10) used 22 vCPU-minutes.", "A calculation may also rest on runs that weren't added for it."]}}